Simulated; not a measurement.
{"material": "P6/mmm ZrB₂(10-11) on P2₁2₁2₁ ZnO₂H₂(001)", "family": "metals on semiconductors and insulators", "design": {"substrate": "ZnO2H2", "film": "ZrB2", "fit": 1}, "method": "One abrupt interface between two stoichiometric slabs in vacuum, at 0 K, with the film strained to the substrate. Indices are on the axes of each space group's standard setting. Each crystal was relaxed beforehand in r²SCAN+rVV10 in VASP. The learned potential PET-MAD ranked its faces and endings, and with D3 chose the arrangement, and but for magnetic metals and some other magnets set the film's thinning and inner displacements and each slab's far face, which DFT holds as they are. r²SCAN+rVV10 in our DFT code (PAW, 480 eV, dipole correction) relaxed up to 6 Å on each side of the interface, and the same atoms of each slab alone, for up to three pairs of endings. The values are those of the pair with the highest work of separation less the cost of its two cuts, which is the potential's less what the bare slabs gain in DFT. Band edges are those of the unstrained bulk crystals in HSE06, plus any spin–orbit shift from r²SCAN in VASP, lined up by the atoms' potentials in each slab's middle, and followed to the interface along any field there.", "check_against_measurements": {"summary": "The barriers were compared with published measurements on 249 pairs, whatever face was measured and with a pair's two barriers related by its measured gap, and were 0.45 eV off for electrons and 0.53 for holes (root mean square), with the largest misses on wide gaps. Their differences between two substrates under one metal beat predicting none, though for electrons only narrowly without the gaps of over 5 eV, but those between two metals on one substrate didn't: they were 0.44 eV off against 0.38, though 70% of those measured at 0.2 eV or more had the right sign. The works were compared with those of 62 pairs, mostly from liquid drops on ceramics or glass and then raised by 28% (the median by which the solid metals' calculated surface energies exceed their liquids' measured surface tensions), and were 0.76 J/m² too high on average, most of all on nitrides, SiC and diamond, and their differences were worse than predicting none (1.04 against 0.54 J/m²). The dipole is unchecked. Where two metals' barriers were calculated to differ by 0.65 eV or more, the measured difference was typically a third of that, so a ranking of metals is the calculation's, and may not hold in real contacts. The 25 electron barriers that were calculated at 0.6 eV or less, with 1.5 eV or more for holes, were 0.5 eV too low on average. About a fifth of the library was added after this comparison: most of its magnets, ordered alloys and semimetals, every crystal of over 24 atoms, and those with Pr, Nd or a noble gas. Eleven electron barriers with those metals, seven of them Cr's, were then 0.77 eV off, or 0.43 without Cr on BN, which was 2.2 eV too low. Three more were stopped unfinished.", "properties": {"electron barrier": {"bar": "missed, with an error in a change of substrate of 0.63 eV, against a bar of 0.40 and 1.31 for predicting no change", "least_change_taken_as_resolved": "0.65 eV"}, "hole barrier": {"bar": "missed, with an error in a change of substrate of 0.80 eV, against a bar of 0.40 and 1.71 for predicting no change", "least_change_taken_as_resolved": "0.8 eV"}}, "failed": {"a barrier's change between two metals on one substrate": "an error of 0.44 eV, against a bar of 0.40 and 0.38 for predicting no change", "work of separation": "an error in a change of 1.04 J/m², against a bar of 0.45 and 0.54 for predicting no change"}}, "known_limit": "Against measurements of liquid metals on crystals with a gap, this method's works of separation did worse than predicting no change. They are those of ideal, clean faces, and can be many times the measured ones, above all on diamond, SiC and nitrides.", "warnings": ["Nothing tests how far the two crystals would react in time, or whether this interface could be grown. Other faces, endings or oxygen contents can give very different values."], "caution": "Some of these results are doubtful; see the notes after them.", "substrate": {"formula": "ZnO2H2", "space_group": "P2_12_12_1", "lattice_lengths_A": [4.765, 5.058, 8.44], "face": "(001)", "cells_in_the_ending": 1, "outer_planes_before_relaxing": "O, ZnH at 0.5 Å, H at 0.7 Å, O at 1.2 Å", "on_the_relaxed_bare_face": "each element's outermost atom lies at a depth of 0.0 Å for O, 0.3 Å for H and 0.8 Å for Zn", "hse06_gap_eV": 4.92, "r2scan_rvv10_gap_without_spin_orbit_coupling_eV": 3.35, "spin_orbit_coupling_included": true, "bare_ionisation_energy_eV": 8.45, "bare_electron_affinity_eV": 3.53}, "film": {"formula": "ZrB2", "space_group": "P6/mmm", "lattice_lengths_A": [3.165, 3.165, 3.547], "face": "(10-11)", "cells_in_the_ending": 1, "outer_planes_before_relaxing": "B, Zr at 0.4 Å, B at 0.7 Å, B at 2.2 Å", "on_the_relaxed_bare_face": "each element's outermost atom lies at a depth of 0.0 Å for B and 0.2 Å for Zr", "note": "The lattice lengths are the unstrained crystal's, and the bare levels the strained film's.", "bare_work_function_eV": 4.2}, "fit": "5 cells of ZrB₂(10-11) on 3 of ZnO₂H₂(001), with [2-1-1-3] along [100], in 72.3 Å² and 240 atoms; the film is strained by +2.9% and −0.9% in the plane and +0.0% along its normal", "values": {"electron_barrier_eV": 0.67, "hole_barrier_eV": 4.26, "work_of_separation_J_per_m2": 1.78, "shortest_distance_across_A": 1.46, "interface_dipole_eV": 0.0}, "standard_errors": {"electron_barrier_eV": 0.2, "hole_barrier_eV": 0.2, "interface_dipole_eV": 0.2}, "definitions": {"electron_barrier_eV": "The substrate's conduction edge less the Fermi level.", "hole_barrier_eV": "The Fermi level less the substrate's valence edge.", "work_of_separation_J_per_m2": "The energy to part the interface into two relaxed slabs, with the film still strained.", "shortest_distance_across_A": "The shortest distance between an atom of the substrate and one of the film.", "interface_dipole_eV": "How far joining raises the film's levels against the substrate's, from where a common vacuum level puts them.", "standard_errors": "Rough allowances for tied endings, a field in a slab, charge in r²SCAN's bands or a semimetal's gap on the k-mesh. They aren't statistical, and leave out the method's own error."}, "search": ["the learned potential PET-MAD, with D3's dispersion, relaxed 32 placings, and has a work of separation of 2.05 J/m² for this one", "ZnO₂H₂ ends, before relaxing and in one cell of its face, in O, ZnH at 0.5 Å, H at 0.7 Å, O at 1.2 Å", "ZrB₂ ends, before relaxing and in one cell of its face, in B, Zr at 0.4 Å, B at 0.7 Å, B at 2.2 Å"], "other_endings": [], "bonding": "shortest distance across 1.46 Å (B–O, the film's atom first); contacts within 1.17 times their covalent radii and 0.7 Å of both atoms' shortest: B–O 1.4 per nm² at 1.46 Å, B–Zn 4.1 per nm² at 1.98–2.27 Å, Zr–O 2.8 per nm² at 2.15–2.18 Å, Zr–Zn 1.4 per nm² at 2.77 Å", "structure": {"cell_A": [[4.765, 0.0, 0.0], [0.0, 15.175, 0.0], [0.0, 0.0, 46.08]], "symbols": "O Zn H H O O H H Zn O O Zn H H O O H H Zn O O Zn H H O O H H Zn O O Zn H H O O H H Zn O O Zn H H O O H H Zn O O Zn H H O O H H Zn O O Zn H H O O H H Zn O O Zn H H O O H H Zn O O Zn H H O O H H Zn O O Zn H H O O H H Zn O O Zn H H O O H H Zn O O Zn H H O O H H Zn O O Zn H H O O H H Zn O O Zn H H O O H H Zn O O Zn H H O O H H Zn O B Zr B B Zr B B Zr B B Zr B B Zr B B Zr B B Zr B B Zr B B Zr B B Zr B B Zr B B Zr B B Zr B B Zr B B Zr B B Zr B B Zr B B Zr B B Zr B B Zr B B Zr B B Zr B B Zr B B Zr B B Zr B B Zr B B Zr B B Zr B B Zr B B Zr B", "substrate_atoms": 150, "positions_from_the_learned_potential_A": [[4.11, 2.11, 6.59], [3.13, 0.79, 7.39], [3.63, 3.34, 7.27], [0.26, 2.0, 6.91], [3.25, 4.07, 7.91], [1.61, 1.56, 8.31], [4.59, 4.26, 8.9], [1.18, 0.88, 8.87], [2.03, 3.24, 9.2], [0.54, 4.45, 9.56], [2.92, 3.11, 10.93], [4.42, 4.32, 11.3], [3.55, 1.65, 11.52], [2.2, 3.23, 11.61], [3.9, 0.94, 12.13], [0.86, 3.47, 12.59], [2.56, 0.7, 13.11], [1.22, 4.18, 13.19], [0.34, 1.8, 13.42], [1.84, 0.58, 13.78], [4.22, 1.95, 15.16], [2.73, 0.73, 15.52], [3.6, 3.4, 15.75], [0.18, 1.83, 15.83], [3.25, 4.12, 16.35], [1.52, 1.59, 16.82], [4.59, 4.36, 17.33], [1.17, 0.88, 17.41], [2.04, 3.26, 17.64], [0.54, 4.48, 18.0], [2.93, 3.11, 19.38], [4.42, 4.33, 19.74], [3.55, 1.65, 19.97], [2.2, 3.23, 20.05], [3.9, 0.94, 20.57], [0.86, 3.47, 21.04], [2.47, 0.76, 21.41], [1.23, 4.16, 21.63], [0.26, 1.85, 21.84], [1.76, 0.65, 22.1], [4.03, 2.19, 23.55], [2.66, 0.78, 23.76], [3.56, 3.22, 24.26], [0.08, 2.0, 24.14], [3.1, 3.99, 24.94], [1.3, 1.66, 24.88], [3.74, 4.3, 25.63], [0.86, 0.91, 25.42], [1.95, 2.74, 26.3], [4.24, 4.91, 27.18], [4.11, 7.17, 6.59], [3.13, 5.85, 7.39], [3.63, 8.4, 7.27], [0.26, 7.06, 6.91], [3.25, 9.12, 7.91], [1.61, 6.62, 8.31], [4.59, 9.32, 8.9], [1.18, 5.93, 8.87], [2.03, 8.3, 9.2], [0.54, 9.51, 9.56], [2.92, 8.17, 10.93], [4.42, 9.38, 11.3], [3.55, 6.7, 11.52], [2.2, 8.29, 11.61], [3.9, 6.0, 12.13], [0.86, 8.53, 12.59], [2.56, 5.76, 13.11], [1.22, 9.24, 13.19], [0.34, 6.86, 13.42], [1.84, 5.63, 13.78], [4.22, 7.01, 15.16], [2.73, 5.79, 15.52], [3.6, 8.46, 15.75], [0.18, 6.89, 15.83], [3.25, 9.17, 16.35], [1.52, 6.64, 16.82], [4.59, 9.42, 17.33], [1.17, 5.93, 17.41], [2.04, 8.32, 17.64], [0.54, 9.54, 18.0], [2.93, 8.16, 19.38], [4.42, 9.38, 19.74], [3.55, 6.71, 19.97], [2.2, 8.29, 20.05], [3.9, 6.0, 20.57], [0.86, 8.53, 21.04], [2.64, 5.73, 21.57], [1.2, 9.21, 21.66], [0.41, 6.82, 21.82], [1.92, 5.6, 22.25], [4.38, 6.81, 23.61], [2.78, 5.77, 23.95], [4.04, 8.7, 24.03], [0.32, 6.8, 24.28], [3.82, 9.32, 24.75], [1.91, 6.75, 25.38], [0.7, 9.28, 25.88], [1.45, 6.26, 26.08], [3.11, 8.21, 26.19], [1.5, 9.51, 26.38], [4.11, 12.23, 6.59], [3.13, 10.91, 7.39], [3.63, 13.46, 7.27], [0.26, 12.12, 6.91], [3.25, 14.18, 7.91], [1.61, 11.68, 8.31], [4.59, 14.38, 8.9], [1.18, 10.99, 8.87], [2.03, 13.35, 9.2], [0.54, 14.57, 9.56], [2.92, 13.23, 10.93], [4.42, 14.44, 11.3], [3.55, 11.76, 11.52], [2.2, 13.34, 11.61], [3.9, 11.06, 12.13], [0.86, 13.59, 12.59], [2.56, 10.82, 13.11], [1.22, 14.3, 13.19], [0.34, 11.91, 13.42], [1.84, 10.69, 13.78], [4.22, 12.07, 15.16], [2.73, 10.85, 15.52], [3.6, 13.52, 15.75], [0.18, 11.95, 15.83], [3.25, 14.23, 16.35], [1.52, 11.7, 16.82], [4.59, 14.48, 17.33], [1.17, 10.99, 17.41], [2.04, 13.38, 17.64], [0.54, 14.6, 18.0], [2.93, 13.22, 19.38], [4.42, 14.44, 19.74], [3.55, 11.77, 19.97], [2.2, 13.34, 20.05], [3.9, 11.06, 20.57], [0.86, 13.59, 21.04], [2.53, 10.83, 21.7], [1.19, 14.31, 21.62], [0.33, 11.92, 21.9], [1.84, 10.71, 22.39], [4.22, 12.22, 23.64], [2.81, 10.91, 24.09], [3.41, 13.58, 24.22], [0.18, 12.11, 24.3], [3.01, 14.34, 24.73], [1.59, 11.95, 25.36], [4.19, 14.71, 25.63], [1.47, 11.16, 25.93], [1.92, 13.7, 26.25], [0.21, 14.98, 26.21], [0.54, 5.29, 39.49], [1.88, 7.45, 39.25], [4.24, 6.6, 39.02], [3.15, 6.22, 37.48], [0.74, 5.36, 37.08], [2.14, 7.54, 36.77], [1.07, 7.17, 35.3], [3.42, 6.31, 34.95], [1.02, 5.46, 34.59], [4.72, 5.09, 33.15], [1.36, 7.27, 32.79], [3.71, 6.42, 32.43], [2.65, 6.06, 30.96], [0.24, 5.19, 30.67], [1.61, 7.37, 30.25], [0.55, 7.01, 28.75], [2.91, 6.13, 28.47], [0.5, 5.29, 28.17], [4.35, 8.32, 39.49], [0.93, 10.49, 39.25], [3.29, 9.64, 39.02], [2.2, 9.25, 37.48], [4.55, 8.4, 37.08], [1.18, 10.57, 36.77], [0.12, 10.2, 35.3], [2.47, 9.35, 34.95], [0.07, 8.49, 34.59], [3.77, 8.12, 33.15], [0.41, 10.3, 32.8], [2.75, 9.44, 32.44], [1.68, 9.07, 30.98], [4.03, 8.22, 30.65], [0.67, 10.39, 30.29], [4.31, 10.02, 28.79], [1.88, 9.21, 28.44], [4.21, 8.29, 28.18], [3.4, 11.36, 39.49], [4.74, 13.52, 39.25], [2.34, 12.67, 39.02], [1.24, 12.29, 37.48], [3.6, 11.43, 37.08], [0.23, 13.61, 36.77], [3.93, 13.24, 35.3], [1.52, 12.38, 34.95], [3.88, 11.53, 34.59], [2.81, 11.16, 33.15], [4.23, 13.34, 32.79], [1.81, 12.49, 32.44], [0.75, 12.11, 30.98], [3.09, 11.26, 30.7], [4.51, 13.44, 30.27], [3.43, 13.03, 28.79], [0.97, 12.15, 28.54], [3.34, 11.35, 28.32], [2.44, 14.39, 39.49], [3.79, 1.38, 39.25], [1.39, 0.53, 39.02], [0.29, 0.15, 37.48], [2.65, 14.47, 37.08], [4.04, 1.47, 36.77], [2.98, 1.1, 35.3], [0.56, 0.24, 34.95], [2.93, 14.56, 34.59], [1.86, 14.19, 33.15], [3.28, 1.2, 32.78], [0.86, 0.34, 32.42], [4.57, 15.14, 30.96], [2.15, 14.29, 30.64], [3.57, 1.27, 30.24], [2.49, 0.89, 28.76], [0.04, 0.01, 28.32], [2.41, 14.34, 28.22], [1.49, 2.25, 39.49], [2.83, 4.42, 39.25], [0.43, 3.57, 39.02], [4.1, 3.18, 37.48], [1.69, 2.33, 37.08], [3.09, 4.5, 36.77], [2.03, 4.13, 35.3], [4.37, 3.28, 34.95], [1.98, 2.42, 34.59], [0.91, 2.05, 33.15], [2.32, 4.23, 32.79], [4.68, 3.37, 32.42], [3.61, 3.0, 30.96], [1.21, 2.15, 30.62], [2.6, 4.35, 30.25], [1.52, 3.99, 28.84], [3.86, 3.11, 28.5], [1.49, 2.29, 28.2]], "relaxed_positions_A": [[4.11, 2.11, 6.59], [3.13, 0.79, 7.39], [3.63, 3.34, 7.27], [0.26, 2.0, 6.91], [3.25, 4.07, 7.91], [1.61, 1.56, 8.31], [4.59, 4.26, 8.9], [1.18, 0.88, 8.87], [2.03, 3.24, 9.2], [0.54, 4.45, 9.56], [2.92, 3.11, 10.93], [4.42, 4.32, 11.3], [3.55, 1.65, 11.52], [2.2, 3.23, 11.61], [3.9, 0.94, 12.13], [0.86, 3.47, 12.59], [2.56, 0.7, 13.11], [1.22, 4.18, 13.19], [0.34, 1.8, 13.42], [1.84, 0.58, 13.78], [4.22, 1.95, 15.16], [2.73, 0.73, 15.52], [3.6, 3.4, 15.75], [0.18, 1.83, 15.83], [3.25, 4.12, 16.35], [1.52, 1.59, 16.82], [4.59, 4.36, 17.33], [1.17, 0.88, 17.41], [2.04, 3.26, 17.64], [0.54, 4.48, 18.0], [2.93, 3.11, 19.38], [4.42, 4.33, 19.74], [3.55, 1.65, 19.97], [2.2, 3.23, 20.05], [3.9, 0.94, 20.57], [0.86, 3.47, 21.04], [2.47, 0.74, 21.4], [1.23, 4.16, 21.64], [0.27, 1.84, 21.85], [1.76, 0.62, 22.08], [4.02, 2.19, 23.5], [2.68, 0.77, 23.76], [3.51, 3.34, 24.34], [0.05, 2.02, 24.1], [3.09, 4.04, 24.98], [1.31, 1.64, 24.84], [3.73, 4.31, 25.7], [0.84, 0.89, 25.36], [1.83, 2.66, 26.34], [4.27, 4.91, 27.18], [4.11, 7.17, 6.59], [3.13, 5.85, 7.39], [3.63, 8.4, 7.27], [0.26, 7.06, 6.91], [3.25, 9.12, 7.91], [1.61, 6.62, 8.31], [4.59, 9.32, 8.9], [1.18, 5.93, 8.87], [2.03, 8.3, 9.2], [0.54, 9.51, 9.56], [2.92, 8.17, 10.93], [4.42, 9.38, 11.3], [3.55, 6.7, 11.52], [2.2, 8.29, 11.61], [3.9, 6.0, 12.13], [0.86, 8.53, 12.59], [2.56, 5.76, 13.11], [1.22, 9.24, 13.19], [0.34, 6.86, 13.42], [1.84, 5.63, 13.78], [4.22, 7.01, 15.16], [2.73, 5.79, 15.52], [3.6, 8.46, 15.75], [0.18, 6.89, 15.83], [3.25, 9.17, 16.35], [1.52, 6.64, 16.82], [4.59, 9.42, 17.33], [1.17, 5.93, 17.41], [2.04, 8.32, 17.64], [0.54, 9.54, 18.0], [2.93, 8.16, 19.38], [4.42, 9.38, 19.74], [3.55, 6.71, 19.97], [2.2, 8.29, 20.05], [3.9, 6.0, 20.57], [0.86, 8.53, 21.04], [2.64, 5.73, 21.58], [1.19, 9.22, 21.66], [0.42, 6.82, 21.83], [1.92, 5.61, 22.26], [4.38, 6.8, 23.6], [2.76, 5.81, 23.98], [4.02, 8.72, 23.97], [0.32, 6.83, 24.29], [3.8, 9.33, 24.7], [1.88, 6.82, 25.35], [0.74, 9.2, 25.86], [1.43, 6.33, 26.07], [3.15, 8.24, 26.19], [1.53, 9.5, 26.34], [4.11, 12.23, 6.59], [3.13, 10.91, 7.39], [3.63, 13.46, 7.27], [0.26, 12.12, 6.91], [3.25, 14.18, 7.91], [1.61, 11.68, 8.31], [4.59, 14.38, 8.9], [1.18, 10.99, 8.87], [2.03, 13.35, 9.2], [0.54, 14.57, 9.56], [2.92, 13.23, 10.93], [4.42, 14.44, 11.3], [3.55, 11.76, 11.52], [2.2, 13.34, 11.61], [3.9, 11.06, 12.13], [0.86, 13.59, 12.59], [2.56, 10.82, 13.11], [1.22, 14.3, 13.19], [0.34, 11.91, 13.42], [1.84, 10.69, 13.78], [4.22, 12.07, 15.16], [2.73, 10.85, 15.52], [3.6, 13.52, 15.75], [0.18, 11.95, 15.83], [3.25, 14.23, 16.35], [1.52, 11.7, 16.82], [4.59, 14.48, 17.33], [1.17, 10.99, 17.41], [2.04, 13.38, 17.64], [0.54, 14.6, 18.0], [2.93, 13.22, 19.38], [4.42, 14.44, 19.74], [3.55, 11.77, 19.97], [2.2, 13.34, 20.05], [3.9, 11.06, 20.57], [0.86, 13.59, 21.04], [2.53, 10.82, 21.72], [1.2, 14.32, 21.61], [0.32, 11.92, 21.91], [1.82, 10.7, 22.39], [4.19, 12.21, 23.62], [2.77, 10.93, 24.14], [3.36, 13.56, 24.2], [0.15, 12.12, 24.3], [2.94, 14.31, 24.69], [1.54, 11.96, 25.35], [4.17, 14.71, 25.63], [1.4, 11.17, 25.93], [1.86, 13.73, 26.24], [0.18, 15.02, 26.17], [0.53, 5.29, 39.53], [1.88, 7.45, 39.29], [4.24, 6.61, 39.06], [3.14, 6.22, 37.51], [0.73, 5.36, 37.11], [2.13, 7.54, 36.81], [1.07, 7.17, 35.34], [3.42, 6.31, 34.98], [1.02, 5.46, 34.63], [4.71, 5.09, 33.18], [1.35, 7.27, 32.82], [3.7, 6.42, 32.47], [2.64, 6.06, 30.99], [0.22, 5.2, 30.67], [1.59, 7.38, 30.27], [0.54, 7.0, 28.78], [2.92, 6.12, 28.51], [0.53, 5.28, 28.15], [4.34, 8.32, 39.53], [0.92, 10.49, 39.29], [3.29, 9.64, 39.06], [2.19, 9.25, 37.51], [4.55, 8.4, 37.11], [1.18, 10.57, 36.81], [0.12, 10.2, 35.34], [2.46, 9.35, 34.98], [0.07, 8.49, 34.63], [3.76, 8.12, 33.18], [0.4, 10.3, 32.83], [2.75, 9.44, 32.47], [1.67, 9.07, 31.0], [4.02, 8.22, 30.66], [0.67, 10.39, 30.3], [4.28, 10.02, 28.84], [1.88, 9.21, 28.44], [4.2, 8.28, 28.21], [3.39, 11.36, 39.53], [4.73, 13.52, 39.29], [2.33, 12.68, 39.06], [1.24, 12.29, 37.51], [3.59, 11.43, 37.11], [0.23, 13.61, 36.81], [3.93, 13.24, 35.34], [1.51, 12.38, 34.98], [3.88, 11.53, 34.63], [2.81, 11.16, 33.18], [4.22, 13.35, 32.83], [1.79, 12.48, 32.48], [0.74, 12.11, 31.01], [3.08, 11.25, 30.72], [4.5, 13.44, 30.29], [3.42, 13.03, 28.83], [0.98, 12.17, 28.57], [3.32, 11.35, 28.32], [2.44, 14.39, 39.53], [3.78, 1.38, 39.29], [1.38, 0.54, 39.06], [0.28, 0.15, 37.51], [2.64, 14.47, 37.11], [4.04, 1.47, 36.81], [2.98, 1.1, 35.34], [0.56, 0.24, 34.98], [2.93, 14.56, 34.63], [1.86, 14.19, 33.18], [3.26, 1.2, 32.81], [0.85, 0.34, 32.46], [4.55, 15.14, 30.99], [2.13, 14.28, 30.66], [3.55, 1.27, 30.26], [2.46, 0.88, 28.82], [0.03, 0.02, 28.34], [2.39, 14.33, 28.24], [1.48, 2.25, 39.53], [2.83, 4.42, 39.29], [0.43, 3.57, 39.06], [4.1, 3.18, 37.51], [1.69, 2.33, 37.11], [3.08, 4.5, 36.81], [2.02, 4.14, 35.34], [4.37, 3.28, 34.98], [1.97, 2.42, 34.63], [0.9, 2.05, 33.18], [2.31, 4.24, 32.82], [4.66, 3.37, 32.45], [3.6, 2.99, 30.99], [1.2, 2.14, 30.65], [2.58, 4.35, 30.28], [1.5, 3.98, 28.89], [3.86, 3.12, 28.52], [1.46, 2.29, 28.25]], "largest_force_eV_per_A": 0.069}, "notes_on_the_results": {"warnings": ["The Fermi level has reached r²SCAN's own conduction band, whose carriers hold it back, so the barriers are less sure. The edges are read just behind the relaxed atoms.", "The joined cell has rearranged, moving an atom of O in ZnO₂H₂ by 1.4 Å, and another search could end elsewhere.", "The crystals have begun to react or mix, and the values include that. These atoms have lost at least half of their shortest bonds to their own crystal, and are bonded to the other: 1 O of ZnO₂H₂ (from H to B)."]}, "run_times": ["structure search with the learned potential PET-MAD and D3 (240 atoms): 1,104 s on 16 vCPUs (AMD EPYC).", "r²SCAN+rVV10 potentials and edges of a bulk crystal in our DFT code (20 atoms): 7 s on 16 vCPUs (AMD EPYC).", "HSE06 band edges of a bulk crystal in our DFT code (20 atoms): 19 s on 16 vCPUs (AMD EPYC).", "r²SCAN+rVV10 relaxation of a slab in our DFT code, 3 runs (90 to 240 atoms): 81 to 972 s each on 16 vCPUs (AMD EPYC).", "r²SCAN+rVV10 single point of a slab in our DFT code, 3 runs (90 to 240 atoms): 42 to 461 s each on 16 vCPUs (AMD EPYC)."]}